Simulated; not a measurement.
{"property": "energy of slip along a plane", "host": "Al3Sc", "host_structure": "L1₂", "slip": "slip by 1/6[1 1 -2] on (1 1 1)", "condition": "+2% of biaxial strain", "series": ["The slip by 1/6[1 1 -2] on (1 1 1) in L1₂ Al3Sc, by biaxial strain"], "definition": "It's the generalised stacking-fault energy: the excess over the perfect crystal, for each unit of area, as the crystal above a plane slips on that below. Its highest value is the unstable fault energy, and isn't a dislocation's Peierls barrier. On the straight path the atoms and the cell relax only along the normal. No atom relaxes along the vector, and the plane keeps its smallest cell, so a lower route may exist. Where the plane has unlike gaps between its layers of atoms, the curve is for one of them, which the structure shows. The strain lies in the fault's plane, and the crystal is free along the normal.", "method": "r²SCAN, with plane waves and PAW, in a leaning periodic cell of 36 atoms with no vacuum, and one slip plane in its 21 Å. The learned potential PET-MAD mapped 77 shifts, up to 0.6 Å to either side of the straight path, in the unstrained neutral crystal. It found no route over 4% lower, and r²SCAN's top fell by under 2% when it was shaken and freed sideways. The plane waves faded out smoothly about a cutoff of 330 eV, with Gaussian smearing of 0.2 eV, and energies are taken to zero width. It was relaxed on 6×6×2 k-points, and its energy is on 10×10×2. The DFT code's search for lower electronic states ran on each final structure, on the coarser mesh, and included magnetic ones. PBEsol, RPBE and LDA repeated the highest points and the end as single points on r²SCAN's structures, at 300, 300 and 300 eV. The structures were scaled by 0.996 for PBEsol, 1.013 for RPBE and 0.987 for LDA, which brings the pure host to that functional's own volume. There is no spin–orbit coupling, and no vibration or temperature. Neighbours are listed out to 3.53 Å, or to 1.22 times the nearest one's distance if that is more.", "known_errors": "The energy of slip hasn't been checked against measurements. Cells half as long again moved six curves' tops by 0.3% on average. A search on a wider grid, with about four times the points, found no lower unbroken path for any of 20 curves drawn at random. The effect of strain or of carriers hasn't been checked against measurements.", "geometry_r2SCAN": {"vector_in_the_printed_cells_ang": [-1.474, -0.851, 0.0], "its_length_ang": 1.702, "gap_between_the_atomic_planes_ang": 2.341}, "straight_path": {"highest_energy_mJ_per_m2": {"r2SCAN": 624, "PBEsol": 573, "RPBE": 505, "LDA": 614}, "its_share_of_the_vector": 0.76, "steepest_slope_r2SCAN_GPa": 7.59, "curve_r2SCAN": {"share_of_the_vector": [0.1, 0.2, 0.3, 0.4, 0.5, 0.6, 0.7, 0.76, 0.8, 0.9, 1.0], "energy_mJ_per_m2": [36.3, 129, 251, 379, 492, 575, 618, 624, 621, 600, 581], "restoring_stress_GPa": [4.05, 6.57, 7.52, 7.15, 5.8, 3.71, 1.32, 0.03, -0.67, -1.44, -0.4], "expansion_along_the_normal_ang": [0.01, 0.04, 0.07, 0.1, 0.14, 0.18, 0.22, 0.24], "shortest_distance_across_the_plane_ang": ["Al–Al 2.85", "Al–Al 2.83", "Al–Al 2.83", "Al–Al 2.84", "Al–Al 2.84", "Al–Al 2.85", "Al–Al 2.86", "Al–Al 2.86", "Al–Al 2.87", "Al–Al 2.89", "Al–Al 2.86"]}, "at_the_highest_point_r2SCAN": {"on_the_coarser_mesh_mJ_per_m2": 609, "nearest_inequivalent_atoms": [{"element": "Sc", "height_ang": -1.26, "neighbours_ang": "2 Al at 2.853, 1 Al at 2.868, 8 Al at 2.950, 1 Sc at 3.368", "bader_charge_e": 1.29}, {"element": "Al", "height_ang": -1.16, "neighbours_ang": "2 Al at 2.865, 1 Sc at 2.926, 2 Al at 2.934, 4 Al at 2.948, 2 Sc at 2.949, 1 Al at 3.215", "bader_charge_e": -0.37}, {"element": "Al", "height_ang": -1.15, "neighbours_ang": "1 Al at 2.865, 1 Sc at 2.934, 1 Al at 2.942, 4 Al at 2.948, 3 Sc at 2.950, 1 Al at 2.956, 1 Al at 3.201", "bader_charge_e": -0.45}, {"element": "Al", "height_ang": 1.26, "neighbours_ang": "1 Al at 2.865, 1 Sc at 2.934, 1 Al at 2.942, 4 Al at 2.948, 3 Sc at 2.950, 1 Al at 2.956, 1 Al at 3.201", "bader_charge_e": -0.45}, {"element": "Al", "height_ang": 1.27, "neighbours_ang": "2 Al at 2.865, 1 Sc at 2.926, 2 Al at 2.934, 4 Al at 2.948, 2 Sc at 2.949, 1 Al at 3.215", "bader_charge_e": -0.37}, {"element": "Sc", "height_ang": 1.37, "neighbours_ang": "2 Al at 2.853, 1 Al at 2.868, 8 Al at 2.950, 1 Sc at 3.368", "bader_charge_e": 1.29}], "cell_ang": [[5.895, 0.0, 0.0], [2.948, 5.105, 0.0], [-1.12, -0.647, 21.295]], "atoms_ang": ["Al 4.421 4.254 1.055", "Al 5.895 1.702 1.055", "Al 7.369 4.254 1.051", "Sc 2.948 1.702 1.042", "Al 4.421 0.851 3.398", "Al 2.948 3.404 3.398", "Al 1.474 0.851 3.398", "Sc 5.895 3.404 3.401", "Al 1.474 2.553 5.750", "Al 2.948 0.000 5.750", "Al 4.421 2.553 5.732", "Sc 0.000 0.000 5.759", "Al 4.421 4.254 8.149", "Al 5.895 1.702 8.149", "Al 7.369 4.254 8.140", "Sc 2.948 1.702 8.040", "Al 3.301 0.204 10.556", "Al 1.827 2.757 10.556", "Al 0.354 0.204 10.565", "Sc 4.775 2.757 10.665", "Al 6.249 1.906 12.955", "Al 4.775 4.459 12.955", "Al 3.301 1.906 12.973", "Sc 7.723 4.459 12.946", "Al 3.301 3.608 15.307", "Al 4.775 1.055 15.307", "Al 6.249 3.608 15.307", "Sc 1.827 1.055 15.304", "Al 3.301 0.204 17.650", "Al 1.827 2.757 17.650", "Al 0.354 0.204 17.654", "Sc 4.775 2.757 17.663", "Al 6.249 1.906 20.000", "Al 4.775 4.459 20.000", "Al 3.301 1.906 20.000", "Sc 7.723 4.459 20.000"]}}, "energy_at_the_straight_path's_end_mJ_per_m2": {"r2SCAN": 581, "PBEsol": 531, "RPBE": 466, "LDA": 574}, "perfect_crystal_r2SCAN": {"space_group": "Pm-3m (221)", "unstrained_cell_to_which_the_indices_refer": {"a_ang": 4.087, "b_ang": 4.087, "c_ang": 4.087, "alpha": 90.0, "beta": 90.0, "gamma": 90.0}, "bulk_modulus_at_fixed_shape_and_sites_GPa": 94, "stress_xx_yy_zz_GPa_tension_positive": [4.0, 4.0, 0.0], "atoms": [{"element": "Al", "neighbours_ang": "4 Al at 2.894, 2 Sc at 2.894, 4 Al at 2.948, 2 Sc at 2.948", "bader_charge_e": -0.43}, {"element": "Sc", "neighbours_ang": "6 Al at 2.894, 6 Al at 2.948", "bader_charge_e": 1.28}]}, "run_times": ["r²SCAN relaxation of the perfect crystal, in the DFT code (4 atoms): 14 s on 8 vCPUs (AMD EPYC).", "a search of paths of slip on the learned potential PET-MAD (24 atoms): 31 s on 16 vCPUs (AMD EPYC).", "r²SCAN single points of the perfect crystal, in the DFT code (36 atoms): 58 s on 8 vCPUs (AMD EPYC).", "r²SCAN relaxations and single points along a slip, in the DFT code, 12 runs (36 atoms): 83 to 282 s each on 16 vCPUs (AMD EPYC, AMD EPYC 9755, Intel Xeon, Intel Xeon Platinum 8488C).", "PBEsol search for the perfect crystal's volume, in the DFT code (4 atoms): 5 s on 8 vCPUs (AMD EPYC).", "PBEsol single points on r²SCAN's structures, in the DFT code (36 atoms): 107 s on 16 vCPUs (Intel Xeon 6975P-C).", "RPBE search for the perfect crystal's volume, in the DFT code (4 atoms): 6 s on 8 vCPUs (AMD EPYC).", "RPBE single points on r²SCAN's structures, in the DFT code (36 atoms): 133 s on 16 vCPUs (Intel Xeon Platinum 8488C).", "LDA search for the perfect crystal's volume, in the DFT code (4 atoms): 5 s on 8 vCPUs (AMD EPYC).", "LDA single points on r²SCAN's structures, in the DFT code (36 atoms): 79 s on 16 vCPUs (AMD EPYC 9755)."]}